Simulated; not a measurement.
{"property": "nucleation of a metal on a surface: a small cluster, flat against heaped", "metal": "Mn", "atoms": 3, "substrate": "monolayer MoS₂", "series": ["Mn clusters on monolayer MoS₂, by the number of atoms", "Clusters of 3 atoms on monolayer MoS₂, by the metal", "Clusters of 3 Mn atoms, by the substrate"], "slab": "It's one free-standing layer. Its cell has 48 atoms.", "method": "Plane-wave PAW DFT in our DFT code, with a dipole correction, a 2×2 k-mesh and 0.03 eV of Gaussian smearing, from which the energies are extrapolated to none. r²SCAN+rVV10 (cutoff 510 eV) chose the structures. PBEsol (420 eV) and rev-vdW-DF2 (420 eV) relaxed those again wherever they give a value, with no wider search. Each of these has its own lattice constant. In our DFT code each final energy had a search for lower electronic states with collinear spins, which doesn't try every magnetic order. There is no spin–orbit, zero-point or thermal term, and no vibrations were calculated. The free atom is in each method's lowest state, which needn't be the real atom's.", "search": "The learned potentials PET-MAD-S v1.6.0 and PET-OMat-S v1.0.0 (with D3) and a third one relaxed 370 random, grown and altered starts, and any that split or came within 4.3 Å of its periodic image was dropped. r²SCAN+rVV10 at 450 eV on a 1×1 k-mesh shifted off Γ began to relax 18 of their low structures, and went on with 9, of which 4 had the full settings. A potential also chose some of the relaxations' steps, but every structure here ends on DFT's own forces (at most 0.06 eV/Å, or 0.08 in the other relaxed methods). In PBEsol and rev-vdW-DF2 the lone adatom is a lower one, at another site or spin than the one that is printed, from a separate search for its diffusion in the same cell. The clusters had no such search, so that is left out of the agreement on the binding's sign.", "definitions": "A cluster is heaped if an atom sits on top of others, or stands over 1.2 Å above one and clearly further from the slab, so an upright one counts. Any other is called flat, and can be tilted, puckered or even three-dimensional. Either may be a saddle. One under which a bond of the slab has parted counts apart, as reacted. Reactions, alloying and defects weren't searched for. But for their difference, the energies are of the lower of flat and heaped, and a positive binding is a gain.", "known_errors": "This method missed our own marks against measurements. In r²SCAN+rVV10, dimers' binding on metals had a median error of 47% (0.09 eV; always guessing the measured median gives 34%), too strong in 6 of 14, with the right sign in 10 of 11 changes over 0.1 eV. Lone atoms' binding, nearly all on metals, had a median error of 26% (0.53 eV; always guessing the measured median gives 15%), too strong in 21 of 26, with the right sign in 48 of 62 changes over 0.1 eV. Whether the flat cluster of six is the lower gave the observed wetting in 50 of 59 pairs, and wrongly said 'wets' in 9 and 'does not wet' in 0, while guessing that metals alone are wetted gets 50. No nitride, silica or passivated face was among these. A search of twice the effort from another seed, on 25 random pairs of this sort, ended over 0.1 eV lower for 8 of 129 structures and as much higher for 1 (by at most 1.2 eV, or 11% of that one's binding against free atoms). It found 6 forms that the first hadn't, and missed 3. With a denser mesh (and a metal one layer thicker) or a wider sheet, the binding per atom of 12 clusters of four against free atoms moved by at most 0.09 eV (2%). Heaped less flat moved by at most 0.11 eV (10% of its mean size), but for one case whose new search missed the lowest heap, by 2.0 eV.", "doubts": ["Some of these results are doubtful; see the notes after them."], "energies_eV": {"heaped less flat, for the whole cluster (positive if flat is lower)": {"r²SCAN+rVV10": 0.05, "PBEsol": 0.6, "rev-vdW-DF2": 0.2}, "binding per atom, against lone adatoms": {"r²SCAN+rVV10": 0.6, "PBEsol": 0.76, "rev-vdW-DF2": 0.67}, "binding of the last atom, against a lone adatom": {"r²SCAN+rVV10": 1.11, "PBEsol": 1.52, "rev-vdW-DF2": 1.28}, "binding per atom, against free atoms": {"r²SCAN+rVV10": 1.65, "PBEsol": 2.42, "rev-vdW-DF2": 1.82}}, "agreement_on_the_sign": {"heaped less flat, for the whole cluster (positive if flat is lower)": "too close to tell, as a value is within 0.05 eV of zero"}, "changes_of_form": ["The methods' values for the flat cluster are of unlike magnetic states, whose atoms' moments sum to 3.9 μB in r²SCAN+rVV10, 8.7 μB in PBEsol and 10.5 μB in rev-vdW-DF2."], "reacted_over_the_lowest_intact_in_r²SCAN+rVV10_eV": -2.33, "structures_in_r²SCAN+rVV10": {"surface_cell_ang": [[12.69, 0.0], [6.34, 10.99]], "flat": {"shape": "planar", "raised_atoms": 0, "distances_between_neighbours_ang": [2.71, 2.71, 2.89], "each_atom's_nearest_in_the_slab_ang": ["S 2.45, S 2.45", "S 2.28, S 2.39, S 2.50", "S 2.28, S 2.39, S 2.50"], "heights_over_the_clean_slab's_highest_atom_but_H_ang": [1.81, 1.55, 1.55], "largest_move_of_a_slab_atom_but_H_ang": 0.27, "bader_charge_e": 1.93, "atoms'_Hirshfeld_moments_muB": [4.6, -4.3, -4.3], "moment_of_the_cell_muB": -3.0, "highest_filled_and_lowest_empty_level_on_the_mesh_from_the_vacuum_eV": [-4.26, -3.82], "binding_within_the_cluster_lifted_off_and_frozen_eV": 1.95, "binding_of_that_frozen_cluster_to_the_slab_eV": 3.0, "distance_to_its_periodic_image_ang": 9.8, "atoms_from_its_middle_ang": ["Mn 0.00 -1.52 0.18", "Mn 1.44 0.76 -0.09", "Mn -1.44 0.76 -0.09"], "nearest_slab_atoms_ang": ["S 0.00 1.91 -1.43", "S 1.65 -1.08 -1.59", "S -1.65 -1.08 -1.59", "S 3.17 1.73 -1.60", "S -3.17 1.73 -1.60", "S 0.00 -3.75 -1.63", "Mo 1.57 0.81 -3.19", "Mo -1.57 0.81 -3.19"]}, "heaped": {"shape": "planar", "raised_atoms": 1, "distances_between_neighbours_ang": [2.6, 2.6, 3.02], "each_atom's_nearest_in_the_slab_ang": ["S 2.26, S 2.36, S 2.44", "S 2.26, S 2.36, S 2.44", "S 3.63"], "heights_over_the_clean_slab's_highest_atom_but_H_ang": [1.48, 1.48, 3.59], "largest_move_of_a_slab_atom_but_H_ang": 0.27, "bader_charge_e": 1.47, "atoms'_Hirshfeld_moments_muB": [4.2, 4.2, -4.8], "moment_of_the_cell_muB": 3.0, "highest_filled_and_lowest_empty_level_on_the_mesh_from_the_vacuum_eV": [-3.89, -3.54], "binding_within_the_cluster_lifted_off_and_frozen_eV": 1.87, "binding_of_that_frozen_cluster_to_the_slab_eV": 3.03, "distance_to_its_periodic_image_ang": 9.7, "atoms_from_its_middle_ang": ["Mn 1.51 0.07 -0.70", "Mn -1.51 0.08 -0.70", "Mn 0.00 -0.15 1.41"], "nearest_slab_atoms_ang": ["S 0.00 1.19 -1.97", "S 1.60 -1.81 -2.13", "S -1.60 -1.81 -2.13", "S -3.21 1.04 -2.17", "S 3.21 1.04 -2.17", "Mo 1.57 0.09 -3.72", "Mo -1.57 0.10 -3.72"]}, "reacted": {"shape": "planar", "distances_between_neighbours_ang": [2.73, 2.8], "each_atom's_nearest_in_the_slab_ang": ["S 2.39, Mo 2.68, Mo 2.69", "S 2.24, S 2.29, S 2.35", "S 2.37, S 2.39, S 2.53"], "heights_over_the_clean_slab's_highest_atom_but_H_ang": [0.41, 1.5, 1.79], "slab_bonds_parted": {"Mo–S": 3}, "largest_move_of_a_slab_atom_but_H_ang": 2.69, "bader_charge_e": 2.72, "atoms'_Hirshfeld_moments_muB": [4.1, -4.0, 4.8], "moment_of_the_cell_muB": 5.0, "highest_filled_and_lowest_empty_level_on_the_mesh_from_the_vacuum_eV": [-4.36, -3.94], "distance_to_its_periodic_image_ang": 10.0, "atoms_from_its_middle_ang": ["Mn -0.81 1.44 -0.82", "Mn 1.40 0.25 0.26", "Mn -0.59 -1.69 0.56"], "nearest_slab_atoms_ang": ["S -0.52 0.53 1.37", "S 2.78 1.24 -1.28", "S 1.18 -1.54 -1.24", "S -2.04 -1.48 -1.33", "Mo -0.45 3.06 -2.93", "Mo -2.03 0.32 -2.94", "S -2.00 3.88 -1.29", "S -3.53 1.23 -1.31", "Mo 1.15 0.30 -2.81", "S 1.11 3.90 -1.31", "S -0.43 -4.28 -1.27"]}}, "lone_adatom": {"binding_against_the_free_atom_eV": {"r²SCAN+rVV10": 1.05, "PBEsol": 1.66, "rev-vdW-DF2": 1.15}, "in_r²SCAN+rVV10": {"each_atom's_nearest_in_the_slab_ang": ["S 2.50, S 2.50, S 2.50"], "heights_over_the_clean_slab's_highest_atom_but_H_ang": [1.68], "largest_move_of_a_slab_atom_but_H_ang": 0.07, "bader_charge_e": 0.77, "atoms'_Hirshfeld_moments_muB": [5.2], "moment_of_the_cell_muB": 5.0, "highest_filled_and_lowest_empty_level_on_the_mesh_from_the_vacuum_eV": [-4.05, -3.93]}}, "free_atom's_unpaired_electrons": {"r²SCAN+rVV10": 5.0, "PBEsol": 5.0, "rev-vdW-DF2": 5.0, "HSE06+D3(BJ)": 5.0, "r²SCAN+rVV10 in VASP": 5.0}, "clean_slab_in_r²SCAN+rVV10": {"band_edges_from_the_vacuum_on_a_3x3_mesh_through_Gamma_eV": [-6.16, -4.39]}, "other_runs": "Those of the lone adatom, the clean slab and the other references are in this pair's record of two atoms, and each smaller cluster's in its own.", "notes_on_the_results": {"doubts": ["With 2 and 3 Mn a reacted structure lies lower in r²SCAN+rVV10, so the intact ones that the energies use are only metastable."]}, "run_times": ["relaxations with a learned potential, and not DFT, 4 runs (51 atoms): 1 to 13 s each on one shared H100.", "search for a cluster's structures on the learned potential PET-MAD-S v1.6.0 (51 atoms): 272 s on 8 vCPUs (Intel Xeon).", "search for a cluster's structures on the learned potential PET-OMat-S v1.0.0 (51 atoms): 165 s on 8 vCPUs (Intel Xeon).", "r²SCAN+rVV10 points of a first look at a cluster, in our DFT code, 7 runs (51 atoms): 87 to 558 s each on 8 vCPUs (AMD EPYC, Intel Xeon).", "r²SCAN+rVV10 points of a first look at a cluster (first steps chosen on PET-MAD-S v1.6.0, corrected to them), in our DFT code, 6 runs (51 atoms): 113 to 275 s each on 8 vCPUs (AMD EPYC, Intel Xeon).", "r²SCAN+rVV10 points of a first look at a cluster (first steps chosen on PET-OMat-S v1.0.0, corrected to them), in our DFT code, 5 runs (51 atoms): 101 to 267 s each on 8 vCPUs (AMD EPYC, Intel Xeon).", "r²SCAN+rVV10 points that relax a cluster (first steps chosen on PET-OMat-S v1.0.0, corrected to them), in our DFT code, 3 runs (51 atoms): 97 to 193 s each on 8 vCPUs (AMD EPYC, AMD EPYC 9755).", "r²SCAN+rVV10 points that relax a cluster, in our DFT code, 2 runs (51 atoms): 148 to 235 s each on 8 vCPUs (AMD EPYC 9755, Intel Xeon).", "r²SCAN+rVV10 points that relax a cluster (first steps chosen on PET-MAD-S v1.6.0, corrected to them), in our DFT code, 4 runs (51 atoms): 264 to 332 s each on 8 vCPUs (AMD EPYC, AMD EPYC 9755, Intel Xeon).", "r²SCAN+rVV10 points that relax a cluster, with the search for lower states, in our DFT code (51 atoms): 805 s on 16 vCPUs (AMD EPYC 9755).", "r²SCAN+rVV10 points that relax a cluster, with the search for lower states (first steps chosen on PET-MAD-S v1.6.0, corrected to them), in our DFT code, 3 runs (51 atoms): 282 to 1,035 s each on 16 vCPUs (AMD EPYC, Intel Xeon).", "PBEsol points that relax a cluster, with the search for lower states (first steps chosen on PET-MAD-S v1.6.0, corrected to them), in our DFT code, 2 runs (51 atoms): 283 to 340 s each on 16 vCPUs (AMD EPYC, Intel Xeon).", "rev-vdW-DF2 points that relax a cluster, with the search for lower states (first steps chosen on PET-MAD-S v1.6.0, corrected to them), in our DFT code, 2 runs (51 atoms): 245 to 1,462 s each on 16 vCPUs (AMD EPYC, Intel Xeon).", "r²SCAN+rVV10 single points of a cluster lifted off its slab, with the search for lower states, in our DFT code, 2 runs (3 atoms): 183 to 316 s each on 8 vCPUs (AMD EPYC 9755, Intel Xeon)."]}